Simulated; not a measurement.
{"formula": "TaPd6Cu", "space_group": "P4/mmm", "property": "plasma frequency and Fermi velocity", "method": {"name": "r²SCAN", "program": "The DFT code and BoltzTraP2 26.3.1", "known_error": "In our tests on 28 metals, its plasma frequencies missed the measured ones by 13% in the median and were mostly too high, most of all in the magnets Fe and FeSn, at 1.7 and 2.6 times the measured."}, "notes": ["BoltzTraP2 interpolated the bands from 1080 irreducible k-points. The sums over the Fermi surface are at 300 K, without spin–orbit coupling. The plasma frequency is Drude's, unscreened. All electrons are taken to have one mean free path λ, which isn't calculated. Correlations that make electrons heavier are left out."], "values": {"plasma_frequency_eV": 4.16, "rms_fermi_velocity_1e5_m_per_s": 3.85, "resistivity_times_mean_free_path_1e-16_ohm_m2": 12.6, "lowest_plasma_frequency_eV": 4.07, "highest_plasma_frequency_eV": 4.32, "resistivity_times_mean_free_path_along_best_axis_1e-16_ohm_m2": 10.8, "resistivity_times_mean_free_path_along_worst_axis_1e-16_ohm_m2": 13.8}, "structure": {"cell": {"a": 5.54, "c": 3.837}, "sites": [["Ta", "1a", 0, 0, 0], ["Pd", "2f", 0, 0.5, 0], ["Pd", "4k", 0.2483, 0.2483, 0.5], ["Cu", "1c", 0.5, 0.5, 0]], "relaxed_in": "r²SCAN", "starting_structure": "a guess, made by putting other elements into another crystal's structure, and relaxing or resizing it with learned potentials"}, "ground_state": {"method": "r²SCAN", "program": "dft", "energy_above_hull_meV_per_atom": 0, "magnetic_order": "none"}, "notes_on_the_results": {"notes": ["The plasma frequency is 4.07 eV in the ab plane and 4.32 along c, with a root mean square of 4.16. On their own k-mesh, these sums have 0.66 states per eV and atom at the Fermi level.", "The resistivity times λ is 13.8 × 10⁻¹⁶ Ω m² in the ab plane and 10.8 along c, with a harmonic mean of 12.6."]}, "run_times": {"this_property": ["r²SCAN single point with band energies, 2 runs (8 atoms, 350 k-points): 16 s (bands at 70 k-points) and 23 s (bands at 180 k-points) on 4 vCPUs (AMD EPYC).", "r²SCAN single point with band energies, 6 runs (8 atoms, 350 k-points): from 9 s (bands at 420 k-points) to 14 s (bands at 320 k-points) on 16 vCPUs (AMD EPYC), summing to 70 s.", "BoltzTraP2, band interpolation and Boltzmann transport, 4 runs (8 atoms): from 7 s (7 bands, 70 irreducible k-points) to 22 s (7 bands, 1,080 irreducible k-points) on 4 vCPUs (AMD EPYC), summing to 49 s.", "Together these used 25 vCPU-minutes."]}}